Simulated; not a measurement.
{"material": "P6₃mc GaN(10-10) on P2₁3 RuSi(100)", "family": "junctions of semiconductors and insulators", "design": {"substrate": "RuSi", "film": "GaN", "fit": 1}, "method": "One abrupt interface between two stoichiometric slabs in vacuum, at 0 K, with the film strained to the substrate. Each crystal was relaxed beforehand in r²SCAN+rVV10 in VASP. The learned potential PET-MAD ranked its faces and endings, and with D3 chose the arrangement, and but for a ferromagnet set the film's thinning and inner displacements and each slab's far face, which DFT holds as they are. r²SCAN+rVV10 in our DFT code (PAW, 480 eV, dipole correction) relaxed up to 6 Å on each side of the interface, and the same atoms of each slab alone, for up to three pairs of endings. The values are those of the pair with the highest work of separation less what its two cuts cost in the potential. Band edges are those of the unstrained bulk crystals in HSE06, plus any spin–orbit shift from r²SCAN in VASP, lined up by the atoms' potentials in each slab's middle, and followed to the interface along any field there.", "check_against_measurements": {"summary": "The valence offsets were compared with published measurements on 103 pairs, whatever face was measured, and the conduction offsets on 40, many of them derived from measured gaps. They were 0.91 and 0.93 eV off (root mean square). Half of the valence offsets were within 0.38 eV, but 19 missed by over 1 eV, and the worst by 3.9 eV. Sorted afterwards, those with a face that is said to be made neutral by a partly filled plane, or with a warning of a field, did no better than predicting no change, and those with a gap of over 6 eV were about 1.2 eV off. The work and the dipole are unchecked. About a fifth of the library was added after this comparison: most of its magnets, ordered alloys and semimetals, every crystal of over 24 atoms, and those with Pr, Nd or a noble gas.", "properties": {"valence offset": {"bar": "missed, with a mean error in a change of 0.92 eV, against a bar of 0.35 and 1.76 for predicting no change", "least_change_taken_as_resolved": "0.95 eV"}, "conduction offset": {"bar": "missed, with a mean error in a change of 0.70 eV, against a bar of 0.35 and 1.42 for predicting no change", "least_change_taken_as_resolved": "0.95 eV"}}}, "warnings": ["Nothing tests whether the two crystals would react, or whether this interface could be grown. Other faces, endings or oxygen contents can give very different values."], "caution": "Some of these results are doubtful; see the notes after them.", "substrate": {"formula": "RuSi", "space_group": "P2_13", "lattice_lengths_A": [4.701, 4.701, 4.701], "face": "(100)", "cells_in_the_ending": 1, "outer_planes_before_relaxing": "RuSi, RuSi at 1.1 Å, RuSi at 2.4 Å", "hse06_gap_eV": 0.7, "spin_orbit_coupling_included": true, "bare_ionisation_energy_eV": 4.98, "bare_electron_affinity_eV": 4.28}, "film": {"formula": "GaN", "space_group": "P6_3mc", "lattice_lengths_A": [3.182, 3.182, 5.183], "face": "(10-10)", "cells_in_the_ending": 1, "outer_planes_before_relaxing": "GaN, GaN at 0.9 Å, GaN at 2.8 Å", "hse06_gap_eV": 3.2, "spin_orbit_coupling_included": true, "bare_ionisation_energy_eV": 6.44, "bare_electron_affinity_eV": 3.24}, "fit": "4 cells of GaN(10-10) on 3 of RuSi(100), with [1-210] along [011], in 66.3 Å² and 232 atoms; the film is strained by +4.5% and −3.8% in the plane and −0.5% along its normal", "values": {"valence_offset_eV": -1.54, "conduction_offset_eV": 0.97, "work_of_separation_J_per_m2": 2.09, "shortest_distance_across_A": 1.88, "interface_dipole_eV": -0.07, "alignment": "straddling (type I), with the lower conduction edge in RuSi and the higher valence edge in RuSi"}, "standard_errors": {}, "definitions": {"valence_offset_eV": "The film's valence edge less the substrate's.", "conduction_offset_eV": "The film's conduction edge less the substrate's.", "work_of_separation_J_per_m2": "The energy to part the interface into two relaxed slabs, with the film still strained.", "shortest_distance_across_A": "The shortest distance between an atom of the substrate and one of the film.", "interface_dipole_eV": "How far joining raises the film's levels against the substrate's, from where a common vacuum level puts them."}, "search": ["the learned potential PET-MAD, with D3's dispersion, relaxed 32 placings, and has a work of separation of 2.27 J/m² for this one", "RuSi ends, before relaxing and in one cell of its face, in RuSi, RuSi at 1.1 Å, RuSi at 2.4 Å", "GaN ends, before relaxing and in one cell of its face, in GaN, GaN at 0.9 Å, GaN at 2.8 Å"], "other_endings": [], "bonding": "shortest distance across 1.88 Å (N–Si, the film's atom first); contacts within 1.17 times their covalent radii and 0.7 Å of both atoms' shortest: N–Si 3.0 per nm² at 1.88–1.90 Å, N–Ru 4.5 per nm² at 2.09–2.46 Å, Ga–Ru 4.5 per nm² at 2.36–2.73 Å, Ga–Si 1.5 per nm² at 2.42 Å", "structure": {"cell_A": [[4.701, 4.701, 0.0], [-9.402, 4.701, 0.0], [0.0, 0.0, 56.0]], "symbols": "Ru Si Si Ru Ru Si Si Ru Ru Si Si Ru Ru Si Si Ru Ru Si Si Ru Ru Si Si Ru Ru Si Si Ru Ru Si Si Ru Ru Si Si Ru Ru Si Si Ru Ru Si Si Ru Ru Si Si Ru Ru Si Si Ru Ru Si Si Ru Ru Si Si Ru Ru Si Si Ru Ru Si Si Ru Ru Si Si Ru Ru Si Si Ru Ru Si Si Ru Ru Si Si Ru Ru Si Si Ru Ru Si Si Ru Ru Si Si Ru Ru Si Si Ru Ru Si Si Ru Ru Si Si Ru Ru Si Si Ru Ru Si Si Ru Ru Si Si Ru Ga N Ga N Ga N Ga N Ga N Ga N Ga N Ga N Ga N Ga N Ga N Ga N Ga N Ga N Ga N Ga N Ga N Ga N Ga N Ga N Ga N Ga N Ga N Ga N Ga N Ga N Ga N Ga N Ga N Ga N Ga N Ga N Ga N Ga N Ga N Ga N Ga N Ga N Ga N Ga N Ga N Ga N Ga N Ga N Ga N Ga N Ga N Ga N Ga N Ga N Ga N Ga N Ga N Ga N Ga N Ga N", "substrate_atoms": 120, "positions_from_the_learned_potential_A": [[-4.21, 6.71, 7.46], [-1.82, 7.5, 7.5], [-4.28, 9.04, 8.19], [-1.85, 5.18, 8.35], [-2.86, 7.62, 9.68], [-0.42, 6.64, 9.69], [-2.75, 5.13, 10.56], [-5.25, 4.15, 10.7], [-4.15, 6.49, 11.92], [-1.93, 7.47, 12.07], [-4.29, 8.99, 12.89], [-1.79, 5.27, 13.04], [-2.92, 7.62, 14.26], [-0.41, 6.64, 14.42], [-2.76, 5.11, 15.24], [-5.27, 4.14, 15.39], [-4.14, 6.49, 16.61], [-1.94, 7.46, 16.77], [-4.29, 8.99, 17.59], [-1.79, 5.27, 17.74], [-2.92, 7.62, 18.96], [-0.41, 6.64, 19.12], [-2.76, 5.11, 19.94], [-5.27, 4.14, 20.09], [-4.14, 6.49, 21.31], [-1.94, 7.46, 21.47], [-4.29, 8.99, 22.29], [-1.79, 5.27, 22.44], [-2.92, 7.62, 23.67], [-0.41, 6.64, 23.82], [-2.79, 5.15, 24.65], [-5.26, 4.15, 24.82], [-4.19, 6.56, 26.07], [-2.0, 7.57, 26.24], [-4.3, 8.96, 27.09], [-1.88, 5.36, 27.02], [-2.94, 7.58, 28.64], [-0.35, 6.63, 28.4], [-2.7, 5.25, 29.43], [-4.89, 4.1, 29.35], [0.49, 2.01, 7.46], [-6.52, 7.5, 7.5], [0.42, 4.34, 8.19], [-6.55, 5.18, 8.35], [1.84, 2.91, 9.68], [-5.13, 6.64, 9.69], [-7.45, 5.13, 10.56], [-5.25, 8.85, 10.7], [0.55, 1.79, 11.92], [-6.64, 7.47, 12.07], [0.41, 4.29, 12.89], [-6.49, 5.27, 13.04], [1.79, 2.92, 14.26], [-5.11, 6.64, 14.42], [-7.46, 5.11, 15.24], [4.14, 4.14, 15.39], [0.56, 1.79, 16.61], [2.76, 2.76, 16.77], [0.41, 4.29, 17.59], [-6.49, 5.27, 17.74], [1.79, 2.92, 18.96], [-5.11, 6.64, 19.12], [-7.46, 5.11, 19.94], [4.14, 4.14, 20.09], [0.56, 1.79, 21.31], [2.76, 2.76, 21.47], [0.41, 4.29, 22.29], [-6.49, 5.27, 22.44], [1.79, 2.92, 23.67], [-5.11, 6.64, 23.82], [-7.45, 5.1, 24.63], [-5.25, 8.84, 24.76], [0.6, 1.75, 25.99], [-6.6, 7.4, 26.13], [0.43, 4.23, 26.9], [-6.52, 5.16, 27.23], [1.88, 2.82, 28.29], [-5.13, 6.6, 28.58], [-7.79, 5.4, 29.48], [4.06, 4.4, 29.35], [0.49, 6.71, 7.46], [-1.82, 2.8, 7.5], [-4.28, 4.34, 8.19], [2.85, 5.18, 8.35], [-2.86, 2.91, 9.68], [-0.42, 1.94, 9.69], [1.95, 5.13, 10.56], [-0.55, 4.15, 10.7], [0.55, 6.49, 11.92], [-1.93, 2.77, 12.07], [-4.29, 4.29, 12.89], [2.92, 5.27, 13.04], [-2.92, 2.92, 14.26], [-0.41, 1.94, 14.42], [1.94, 5.11, 15.24], [-0.56, 4.14, 15.39], [0.56, 6.49, 16.61], [-1.94, 2.76, 16.77], [-4.29, 4.29, 17.59], [2.92, 5.27, 17.74], [-2.92, 2.92, 18.96], [-0.41, 1.94, 19.12], [1.94, 5.11, 19.94], [-0.56, 4.14, 20.09], [0.56, 6.49, 21.31], [-1.94, 2.76, 21.47], [-4.29, 4.29, 22.29], [2.92, 5.27, 22.44], [-2.92, 2.92, 23.67], [-0.41, 1.94, 23.82], [1.93, 5.11, 24.62], [-0.56, 4.15, 24.76], [0.55, 6.49, 25.99], [-1.96, 2.79, 26.07], [-4.24, 4.31, 27.01], [2.9, 5.28, 26.95], [-2.75, 2.85, 28.26], [-0.38, 1.95, 28.48], [1.74, 5.14, 28.98], [-0.46, 4.29, 29.12], [0.22, 0.81, 48.3], [-1.05, 2.08, 48.54], [-0.26, 3.64, 47.76], [-1.62, 5.0, 47.7], [1.48, 1.89, 45.79], [0.12, 3.25, 45.82], [0.91, 4.81, 44.96], [-0.46, 6.18, 44.96], [0.32, 0.71, 43.1], [-1.05, 2.08, 43.09], [-0.27, 3.65, 42.21], [-1.64, 5.02, 42.22], [1.49, 1.89, 40.36], [0.12, 3.25, 40.34], [0.9, 4.82, 39.46], [-0.46, 6.19, 39.48], [0.32, 0.71, 37.62], [-1.05, 2.08, 37.6], [-0.27, 3.65, 36.72], [-1.64, 5.02, 36.74], [1.49, 1.88, 34.88], [0.12, 3.25, 34.87], [0.91, 4.82, 34.01], [-0.47, 6.18, 33.95], [0.28, 0.66, 32.17], [-1.06, 2.07, 32.18], [-0.19, 3.56, 31.33], [-1.69, 5.04, 31.04], [-0.96, 6.68, 48.3], [-2.23, 7.96, 48.54], [-6.13, 4.81, 47.76], [-7.5, 6.17, 47.7], [-4.39, 3.07, 45.79], [-5.75, 4.43, 45.82], [-4.96, 5.99, 44.96], [-6.33, 7.36, 44.96], [-0.86, 6.59, 43.1], [-2.23, 7.95, 43.09], [-6.15, 4.82, 42.21], [-7.51, 6.19, 42.22], [-4.39, 3.06, 40.36], [-5.75, 4.43, 40.34], [-4.97, 6.0, 39.46], [-6.34, 7.37, 39.48], [-0.86, 6.59, 37.62], [-2.23, 7.95, 37.6], [-6.15, 4.82, 36.72], [-7.51, 6.19, 36.74], [-4.39, 3.06, 34.86], [-5.74, 4.44, 34.86], [-4.96, 6.03, 34.02], [-6.36, 7.35, 33.97], [-0.85, 6.59, 32.05], [-2.2, 7.94, 32.2], [-6.06, 4.78, 31.4], [-7.54, 6.06, 31.18], [2.57, 3.16, 48.3], [1.3, 4.43, 48.54], [2.09, 5.99, 47.76], [-3.97, 2.64, 47.7], [3.83, 4.24, 45.79], [2.47, 5.6, 45.82], [-1.44, 2.46, 44.96], [-2.81, 3.83, 44.96], [2.67, 3.06, 43.1], [1.3, 4.43, 43.09], [2.08, 6.0, 42.21], [-3.99, 2.67, 42.22], [3.84, 4.24, 40.36], [2.47, 5.6, 40.34], [-1.45, 2.47, 39.46], [-2.81, 3.84, 39.48], [2.67, 3.06, 37.62], [1.3, 4.43, 37.6], [2.08, 6.0, 36.72], [-3.99, 2.67, 36.74], [3.83, 4.22, 34.88], [2.47, 5.6, 34.87], [-1.45, 2.47, 34.03], [-2.8, 3.85, 33.99], [2.67, 3.03, 32.07], [1.32, 4.44, 32.17], [-2.63, 1.36, 31.23], [-4.03, 2.75, 31.18], [-3.31, 4.33, 48.3], [-4.58, 5.6, 48.54], [-3.78, 7.16, 47.76], [-5.15, 8.52, 47.7], [-2.04, 5.42, 45.79], [-3.4, 6.78, 45.82], [-2.61, 8.34, 44.96], [-8.68, 5.01, 44.96], [-3.21, 4.24, 43.1], [-4.58, 5.6, 43.09], [-3.8, 7.17, 42.21], [-5.16, 8.54, 42.22], [-2.03, 5.41, 40.36], [-3.4, 6.78, 40.34], [-2.62, 8.35, 39.46], [-8.69, 5.02, 39.48], [-3.21, 4.24, 37.62], [-4.58, 5.6, 37.6], [-3.8, 7.17, 36.72], [-5.16, 8.54, 36.74], [-2.02, 5.42, 34.87], [-3.39, 6.78, 34.89], [-2.62, 8.34, 34.03], [-8.69, 5.01, 34.03], [-3.22, 4.22, 32.12], [-4.51, 5.67, 32.18], [-3.72, 7.23, 31.16], [-5.14, 8.5, 31.33]], "relaxed_positions_A": [[-4.21, 6.71, 7.46], [-1.82, 7.5, 7.5], [-4.28, 9.04, 8.19], [-1.85, 5.18, 8.35], [-2.86, 7.62, 9.68], [-0.42, 6.64, 9.69], [-2.75, 5.13, 10.56], [-5.25, 4.15, 10.7], [-4.15, 6.49, 11.92], [-1.93, 7.47, 12.07], [-4.29, 8.99, 12.89], [-1.79, 5.27, 13.04], [-2.92, 7.62, 14.26], [-0.41, 6.64, 14.42], [-2.76, 5.11, 15.24], [-5.27, 4.14, 15.39], [-4.14, 6.49, 16.61], [-1.94, 7.46, 16.77], [-4.29, 8.99, 17.59], [-1.79, 5.27, 17.74], [-2.92, 7.62, 18.96], [-0.41, 6.64, 19.12], [-2.76, 5.11, 19.94], [-5.27, 4.14, 20.09], [-4.14, 6.49, 21.31], [-1.94, 7.46, 21.47], [-4.29, 8.99, 22.29], [-1.79, 5.27, 22.44], [-2.92, 7.62, 23.67], [-0.41, 6.64, 23.82], [-2.79, 5.14, 24.66], [-5.26, 4.15, 24.81], [-4.19, 6.54, 26.06], [-1.99, 7.55, 26.25], [-4.3, 8.97, 27.08], [-1.86, 5.35, 27.04], [-2.98, 7.57, 28.61], [-0.33, 6.6, 28.42], [-2.71, 5.2, 29.44], [-4.93, 4.07, 29.37], [0.49, 2.01, 7.46], [-6.52, 7.5, 7.5], [0.42, 4.34, 8.19], [-6.55, 5.18, 8.35], [1.84, 2.91, 9.68], [-5.13, 6.64, 9.69], [-7.45, 5.13, 10.56], [-5.25, 8.85, 10.7], [0.55, 1.79, 11.92], [-6.64, 7.47, 12.07], [0.41, 4.29, 12.89], [-6.49, 5.27, 13.04], [1.79, 2.92, 14.26], [-5.11, 6.64, 14.42], [-7.46, 5.11, 15.24], [4.14, 4.14, 15.39], [0.56, 1.79, 16.61], [2.76, 2.76, 16.77], [0.41, 4.29, 17.59], [-6.49, 5.27, 17.74], [1.79, 2.92, 18.96], [-5.11, 6.64, 19.12], [-7.46, 5.11, 19.94], [4.14, 4.14, 20.09], [0.56, 1.79, 21.31], [2.76, 2.76, 21.47], [0.41, 4.29, 22.29], [-6.49, 5.27, 22.44], [1.79, 2.92, 23.67], [-5.11, 6.64, 23.82], [-7.47, 5.1, 24.65], [-5.24, 8.83, 24.75], [0.6, 1.76, 25.99], [-6.61, 7.45, 26.14], [0.47, 4.27, 26.91], [-6.51, 5.17, 27.17], [1.87, 2.8, 28.29], [-5.16, 6.53, 28.6], [-7.7, 5.39, 29.51], [4.1, 4.35, 29.4], [0.49, 6.71, 7.46], [-1.82, 2.8, 7.5], [-4.28, 4.34, 8.19], [2.85, 5.18, 8.35], [-2.86, 2.91, 9.68], [-0.42, 1.94, 9.69], [1.95, 5.13, 10.56], [-0.55, 4.15, 10.7], [0.55, 6.49, 11.92], [-1.93, 2.77, 12.07], [-4.29, 4.29, 12.89], [2.92, 5.27, 13.04], [-2.92, 2.92, 14.26], [-0.41, 1.94, 14.42], [1.94, 5.11, 15.24], [-0.56, 4.14, 15.39], [0.56, 6.49, 16.61], [-1.94, 2.76, 16.77], [-4.29, 4.29, 17.59], [2.92, 5.27, 17.74], [-2.92, 2.92, 18.96], [-0.41, 1.94, 19.12], [1.94, 5.11, 19.94], [-0.56, 4.14, 20.09], [0.56, 6.49, 21.31], [-1.94, 2.76, 21.47], [-4.29, 4.29, 22.29], [2.92, 5.27, 22.44], [-2.92, 2.92, 23.67], [-0.41, 1.94, 23.82], [1.95, 5.11, 24.65], [-0.56, 4.14, 24.77], [0.55, 6.5, 25.97], [-1.93, 2.78, 26.1], [-4.23, 4.3, 27.02], [2.91, 5.28, 26.98], [-2.76, 2.86, 28.27], [-0.38, 1.89, 28.56], [1.79, 5.11, 29.05], [-0.46, 4.25, 29.11], [0.19, 0.78, 48.34], [-1.08, 2.06, 48.58], [-0.29, 3.61, 47.81], [-1.65, 4.97, 47.75], [1.45, 1.87, 45.84], [0.09, 3.23, 45.87], [0.89, 4.79, 45.01], [-0.48, 6.16, 45.01], [0.29, 0.69, 43.15], [-1.08, 2.05, 43.13], [-0.3, 3.62, 42.25], [-1.67, 4.99, 42.27], [1.46, 1.86, 40.41], [0.1, 3.23, 40.39], [0.87, 4.8, 39.51], [-0.49, 6.17, 39.53], [0.29, 0.69, 37.67], [-1.08, 2.05, 37.65], [-0.3, 3.62, 36.77], [-1.67, 4.99, 36.79], [1.46, 1.86, 34.93], [0.09, 3.22, 34.92], [0.87, 4.79, 34.06], [-0.5, 6.15, 33.99], [0.26, 0.64, 32.22], [-1.1, 2.04, 32.22], [-0.23, 3.53, 31.34], [-1.75, 5.0, 31.06], [-0.99, 6.66, 48.34], [-2.26, 7.93, 48.58], [-6.16, 4.79, 47.81], [-7.52, 6.15, 47.75], [-4.42, 3.05, 45.84], [-5.78, 4.41, 45.87], [-4.99, 5.97, 45.01], [-6.36, 7.34, 45.01], [-0.89, 6.56, 43.15], [-2.26, 7.93, 43.13], [-6.18, 4.8, 42.25], [-7.54, 6.17, 42.27], [-4.41, 3.04, 40.41], [-5.78, 4.4, 40.39], [-5.0, 5.97, 39.51], [-6.37, 7.34, 39.53], [-0.89, 6.56, 37.67], [-2.26, 7.93, 37.65], [-6.18, 4.8, 36.77], [-7.54, 6.17, 36.79], [-4.42, 3.03, 34.91], [-5.77, 4.41, 34.91], [-4.99, 6.0, 34.05], [-6.39, 7.32, 34.02], [-0.89, 6.55, 32.09], [-2.24, 7.9, 32.25], [-6.07, 4.75, 31.44], [-7.55, 6.03, 31.27], [2.54, 3.14, 48.34], [1.27, 4.41, 48.58], [2.06, 5.96, 47.81], [-4.0, 2.62, 47.75], [3.8, 4.22, 45.84], [2.44, 5.58, 45.87], [-1.47, 2.44, 45.01], [-2.83, 3.81, 45.01], [2.64, 3.04, 43.15], [1.27, 4.4, 43.13], [2.05, 5.97, 42.25], [-4.02, 2.64, 42.27], [3.81, 4.21, 40.41], [2.45, 5.58, 40.39], [-1.48, 2.45, 39.51], [-2.84, 3.82, 39.53], [2.64, 3.04, 37.67], [1.27, 4.4, 37.65], [2.05, 5.97, 36.77], [-4.02, 2.64, 36.79], [3.8, 4.2, 34.92], [2.44, 5.57, 34.92], [-1.48, 2.44, 34.07], [-2.83, 3.81, 34.03], [2.63, 2.99, 32.12], [1.28, 4.4, 32.22], [-2.68, 1.33, 31.28], [-4.08, 2.72, 31.23], [-3.34, 4.31, 48.34], [-4.61, 5.58, 48.58], [-3.81, 7.14, 47.81], [-5.17, 8.5, 47.75], [-2.07, 5.4, 45.84], [-3.43, 6.76, 45.87], [-2.64, 8.32, 45.01], [-8.71, 4.98, 45.01], [-3.24, 4.21, 43.15], [-4.61, 5.58, 43.13], [-3.83, 7.15, 42.25], [-5.19, 8.52, 42.27], [-2.06, 5.39, 40.41], [-3.43, 6.75, 40.39], [-2.65, 8.33, 39.51], [-8.72, 4.99, 39.53], [-3.24, 4.21, 37.67], [-4.61, 5.58, 37.65], [-3.83, 7.15, 36.77], [-5.19, 8.52, 36.79], [-2.06, 5.39, 34.92], [-3.42, 6.75, 34.94], [-2.66, 8.32, 34.07], [-8.72, 4.98, 34.08], [-3.24, 4.19, 32.17], [-4.51, 5.64, 32.22], [-3.75, 7.21, 31.21], [-5.18, 8.47, 31.4]], "largest_force_eV_per_A": 0.025}, "notes_on_the_results": {"warnings": ["Alone, the slab of RuSi has states deep in its gap, as a face that isn't fully reconstructed does. Its bare levels, the dipole and the work may therefore be far from a real surface's.", "The joined cell has next to no gap in r²SCAN, so the offsets depend on how the states there are filled."]}, "run_times": ["structure search with the learned potential PET-MAD and D3 (232 atoms): 460 s on 16 vCPUs (AMD EPYC).", "r²SCAN+rVV10 potentials and edges of a bulk crystal in our DFT code, 2 runs (4 to 8 atoms): 6 s each on 16 vCPUs (AMD EPYC, Intel Xeon).", "HSE06 band edges of a bulk crystal in our DFT code, 2 runs (4 to 8 atoms): 9 s each on 16 vCPUs (AMD EPYC, Intel Xeon).", "r²SCAN+rVV10 relaxation of a slab in our DFT code, 3 runs (112 to 232 atoms): 120 to 1,280 s each on 16 vCPUs (AMD EPYC).", "r²SCAN+rVV10 single point of a slab in our DFT code, 3 runs (112 to 232 atoms): 55 to 400 s each on 16 vCPUs (AMD EPYC, Intel Xeon)."]}